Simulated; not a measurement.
{"material": "F-43m BeS(110) on Pna2₁ CdP₂(010)", "family": "junctions of semiconductors and insulators", "design": {"substrate": "CdP2", "film": "BeS", "fit": 1}, "method": "One abrupt interface between two stoichiometric slabs in vacuum, at 0 K, with the film strained to the substrate. Indices are on the axes of each space group's standard setting. Each crystal was relaxed beforehand in r²SCAN+rVV10 in VASP. The learned potential PET-MAD ranked its faces and endings, and with D3 chose the arrangement, and but for magnetic metals and some other magnets set the film's thinning and inner displacements and each slab's far face, which DFT holds as they are. r²SCAN+rVV10 in our DFT code (PAW, 480 eV, dipole correction) relaxed up to 6 Å on each side of the interface, and the same atoms of each slab alone, for up to three pairs of endings. The values are those of the pair with the highest work of separation less the cost of its two cuts, which is the potential's less what the bare slabs gain in DFT. Band edges are those of the unstrained bulk crystals in HSE06, plus any spin–orbit shift from r²SCAN in VASP, lined up by the atoms' potentials in each slab's middle, and followed to the interface along any field there.", "check_against_measurements": {"summary": "The valence offsets were compared with published measurements on 103 pairs, whatever face was measured, and the conduction offsets on 40, many of them derived from measured gaps. They were 0.91 and 0.93 eV off (root mean square). Half of the valence offsets were within 0.38 eV, but 19 missed by over 1 eV, and the worst by 3.9 eV. Sorted afterwards, those with a face that is said to be made neutral by a partly filled plane, or with a warning of a field, did no better than predicting no change, and those with a gap of over 6 eV were about 1.2 eV off. The work and the dipole are unchecked. About a fifth of the library was added after this comparison: most of its magnets, ordered alloys and semimetals, every crystal of over 24 atoms, and those with Pr, Nd or a noble gas.", "properties": {"valence offset": {"bar": "missed, with a mean error in a change of 0.92 eV, against a bar of 0.35 and 1.76 for predicting no change", "least_change_taken_as_resolved": "0.95 eV"}, "conduction offset": {"bar": "missed, with a mean error in a change of 0.70 eV, against a bar of 0.35 and 1.42 for predicting no change", "least_change_taken_as_resolved": "0.95 eV"}}}, "known_limit": "Our DFT code often warns that a k-mesh, which is shifted off Γ, lacks the crystal's symmetry. For 107 bulk crystals with that warning, the HSE06 gaps were within 0.1 eV of VASP's. Its effect on the slabs is untested.", "warnings": ["Nothing tests how far the two crystals would react in time, or whether this interface could be grown. Other faces, endings or oxygen contents can give very different values."], "caution": "Some of these results are doubtful; see the notes after them.", "substrate": {"formula": "CdP2", "space_group": "Pna2_1", "lattice_lengths_A": [9.919, 5.402, 5.17], "face": "(010)", "cells_in_the_ending": 1, "outer_planes_before_relaxing": "Cd, P at 0.9 Å, P at 1.8 Å, CdP at 2.6 Å (the cut goes through a plane of P₂, and leaves it partly filled, with P)", "on_the_relaxed_bare_face": "each element's outermost atom lies at a depth of 0.0 Å for Cd and 0.3 Å for P", "hse06_gap_eV": 2.12, "r2scan_rvv10_gap_without_spin_orbit_coupling_eV": 1.6, "spin_orbit_coupling_included": true, "bare_ionisation_energy_eV": 4.51, "bare_electron_affinity_eV": 2.39}, "film": {"formula": "BeS", "space_group": "F-43m", "lattice_lengths_A": [4.865, 4.865, 4.865], "face": "(110)", "cells_in_the_ending": 1, "outer_planes_before_relaxing": "BeS, BeS at 1.7 Å", "on_the_relaxed_bare_face": "each element's outermost atom lies at a depth of 0.0 Å for S and 0.5 Å for Be", "note": "The lattice lengths are the unstrained crystal's, and the bare levels the strained film's.", "hse06_gap_eV": 4.08, "r2scan_rvv10_gap_without_spin_orbit_coupling_eV": 3.53, "spin_orbit_coupling_included": false, "bare_ionisation_energy_eV": 7.23, "bare_electron_affinity_eV": 3.15}, "fit": "6 cells of BeS(110) on 2 of CdP₂(010), with [001] along [100], in 102.6 Å² and 216 atoms; the film is strained by +1.9% and +0.2% in the plane and −0.5% along its normal", "values": {"valence_offset_eV": -2.23, "conduction_offset_eV": -0.27, "work_of_separation_J_per_m2": 0.46, "shortest_distance_across_A": 2.23, "interface_dipole_eV": 0.49, "alignment": "staggered (type II), with the lower conduction edge in BeS and the higher valence edge in CdP₂"}, "standard_errors": {}, "definitions": {"valence_offset_eV": "The film's valence edge less the substrate's.", "conduction_offset_eV": "The film's conduction edge less the substrate's.", "work_of_separation_J_per_m2": "The energy to part the interface into two relaxed slabs, with the film still strained.", "shortest_distance_across_A": "The shortest distance between an atom of the substrate and one of the film.", "interface_dipole_eV": "How far joining raises the film's levels against the substrate's, from where a common vacuum level puts them."}, "search": ["the learned potential PET-MAD, with D3's dispersion, relaxed 32 placings, and has a work of separation of 0.57 J/m² for this one", "CdP₂ ends, before relaxing and in one cell of its face, in Cd, P at 0.9 Å, P at 1.8 Å, CdP at 2.6 Å (the cut goes through a plane of P₂, and leaves it partly filled, with P)", "BeS ends, before relaxing and in one cell of its face, in BeS, BeS at 1.7 Å"], "other_endings": [], "bonding": "shortest distance across 2.23 Å (Be–P, the film's atom first); contacts within 1.17 times their covalent radii and 0.7 Å of both atoms' shortest: Be–P 1.9 per nm² at 2.23–2.27 Å, S–Cd 1.9 per nm² at 2.51–2.59 Å", "structure": {"cell_A": [[0.0, 9.919, 0.0], [-10.34, 0.0, 0.0], [0.0, 0.0, 51.84]], "symbols": "Cd P P P Cd P P Cd P P Cd P P Cd P P Cd P P Cd P P Cd P P Cd P P Cd P P Cd P P Cd P P Cd P P P Cd Cd P P P Cd P P Cd P P Cd P P Cd P P Cd P P Cd P P Cd P P Cd P P Cd P P Cd P P Cd P P Cd P P P Cd Be S Be S Be S Be S Be S Be S Be S Be S Be S Be S Be S Be S Be S Be S Be S Be S Be S Be S Be S Be S Be S Be S Be S Be S Be S Be S Be S Be S Be S Be S Be S Be S Be S Be S Be S Be S Be S Be S Be S Be S Be S Be S Be S Be S Be S Be S Be S Be S Be S Be S Be S Be S Be S Be S Be S Be S Be S Be S Be S Be S Be S Be S Be S Be S Be S Be S", "substrate_atoms": 84, "positions_from_the_learned_potential_A": [[-5.3, 1.21, 6.81], [-2.01, 9.59, 7.23], [-3.31, 1.17, 8.29], [-0.75, 8.57, 8.69], [-2.78, 3.35, 9.46], [-4.47, 9.91, 9.74], [-4.5, 5.18, 9.85], [-2.53, 8.37, 10.56], [-0.75, 3.81, 10.9], [-3.4, 6.15, 11.46], [-5.18, 1.51, 11.71], [-1.83, 4.93, 12.42], [-1.81, 9.86, 12.63], [-5.17, 6.48, 13.32], [-3.38, 1.19, 13.54], [-0.79, 8.73, 14.18], [-2.58, 3.44, 14.4], [-4.4, 0.06, 15.09], [-4.4, 5.02, 15.34], [-2.58, 8.4, 16.02], [-0.79, 3.77, 16.24], [-3.38, 6.15, 16.88], [-5.17, 1.52, 17.1], [-1.81, 4.9, 17.79], [-1.81, 9.86, 18.04], [-5.17, 6.48, 18.72], [-3.38, 1.19, 18.95], [-0.79, 8.73, 19.58], [-2.58, 3.44, 19.8], [-4.41, 0.1, 20.5], [-4.39, 5.02, 20.69], [-2.6, 8.49, 21.46], [-0.8, 3.75, 21.66], [-3.26, 6.11, 22.19], [-5.04, 1.66, 22.56], [-1.91, 4.72, 23.26], [-1.95, 0.09, 23.48], [-5.3, 6.47, 23.6], [-3.4, 1.4, 24.53], [-0.87, 8.76, 24.91], [-4.66, 0.07, 25.79], [-2.85, 8.37, 26.38], [-0.13, 1.21, 6.81], [-7.18, 9.59, 7.23], [-8.48, 1.17, 8.29], [-5.92, 8.57, 8.69], [-7.95, 3.35, 9.46], [-9.64, 9.91, 9.74], [-9.67, 5.18, 9.85], [-7.7, 8.37, 10.56], [-5.92, 3.81, 10.9], [-8.57, 6.15, 11.46], [-0.01, 1.51, 11.71], [-7.0, 4.93, 12.42], [-6.98, 9.86, 12.63], [-10.34, 6.48, 13.32], [-8.55, 1.19, 13.54], [-5.96, 8.73, 14.18], [-7.75, 3.44, 14.4], [-9.57, 0.06, 15.09], [-9.57, 5.02, 15.34], [-7.75, 8.4, 16.02], [-5.96, 3.77, 16.24], [-8.55, 6.15, 16.88], [-10.34, 1.52, 17.1], [-6.98, 4.9, 17.79], [-6.98, 9.86, 18.04], [-10.34, 6.48, 18.72], [-8.55, 1.19, 18.95], [-5.96, 8.73, 19.58], [-7.75, 3.44, 19.8], [-9.6, 0.09, 20.49], [-9.57, 5.01, 20.73], [-7.8, 8.39, 21.37], [-5.98, 3.8, 21.64], [-8.53, 6.12, 22.28], [-10.3, 1.55, 22.61], [-7.09, 4.73, 23.28], [-7.03, 0.11, 23.18], [-0.25, 6.6, 23.73], [-8.47, 1.24, 24.4], [-5.86, 8.74, 24.46], [-9.4, 9.77, 25.78], [-7.7, 7.99, 25.94], [-5.59, 0.86, 44.54], [-7.32, 6.77, 45.03], [-7.31, 7.96, 43.3], [-5.59, 9.19, 43.25], [-5.59, 0.53, 41.53], [-7.31, 6.73, 41.56], [-7.31, 7.96, 39.85], [-5.59, 9.2, 39.85], [-5.59, 0.52, 38.14], [-7.31, 6.72, 38.14], [-7.31, 7.96, 36.43], [-5.59, 9.2, 36.43], [-5.59, 0.52, 34.72], [-7.31, 6.72, 34.72], [-7.31, 7.96, 33.0], [-5.59, 9.2, 33.0], [-5.59, 0.49, 31.27], [-7.31, 6.75, 31.28], [-7.31, 8.03, 29.58], [-5.58, 9.23, 29.44], [-5.52, 0.84, 27.79], [-7.32, 6.56, 27.92], [-5.59, 5.82, 44.54], [-7.32, 1.81, 45.03], [-7.31, 3.0, 43.3], [-5.59, 4.23, 43.25], [-5.59, 5.49, 41.53], [-7.31, 1.77, 41.56], [-7.31, 3.0, 39.85], [-5.59, 4.24, 39.85], [-5.59, 5.48, 38.14], [-7.31, 1.76, 38.14], [-7.31, 3.0, 36.43], [-5.59, 4.24, 36.43], [-5.59, 5.48, 34.72], [-7.31, 1.76, 34.72], [-7.31, 3.0, 33.0], [-5.59, 4.24, 33.0], [-5.6, 5.51, 31.35], [-7.31, 1.72, 31.29], [-7.31, 2.88, 29.53], [-5.61, 4.19, 29.68], [-5.57, 5.64, 28.33], [-7.33, 1.85, 27.76], [-9.04, 0.86, 44.54], [-0.42, 6.77, 45.03], [-0.42, 7.96, 43.3], [-9.03, 9.19, 43.25], [-9.04, 0.53, 41.53], [-0.42, 6.73, 41.56], [-0.42, 7.96, 39.85], [-9.04, 9.2, 39.85], [-9.04, 0.52, 38.14], [-0.42, 6.72, 38.14], [-0.42, 7.96, 36.43], [-9.04, 9.2, 36.43], [-9.04, 0.52, 34.72], [-0.42, 6.72, 34.72], [-0.42, 7.96, 33.0], [-9.04, 9.2, 33.0], [-9.03, 0.49, 31.28], [-0.41, 6.75, 31.28], [-0.39, 7.98, 29.54], [-9.04, 9.22, 29.47], [-9.13, 0.77, 27.84], [-0.41, 6.65, 27.81], [-9.04, 5.82, 44.54], [-0.42, 1.81, 45.03], [-0.42, 3.0, 43.3], [-9.03, 4.23, 43.25], [-9.04, 5.49, 41.53], [-0.42, 1.77, 41.56], [-0.42, 3.0, 39.85], [-9.04, 4.24, 39.85], [-9.04, 5.48, 38.14], [-0.42, 1.76, 38.14], [-0.42, 3.0, 36.43], [-9.04, 4.24, 36.43], [-9.04, 5.48, 34.72], [-0.42, 1.76, 34.72], [-0.42, 3.0, 33.0], [-9.04, 4.24, 33.0], [-9.03, 5.5, 31.35], [-0.41, 1.72, 31.32], [-0.41, 2.97, 29.65], [-9.02, 4.17, 29.69], [-9.1, 5.65, 28.37], [-0.46, 1.98, 27.86], [-2.14, 0.86, 44.54], [-3.87, 6.77, 45.03], [-3.86, 7.96, 43.3], [-2.14, 9.19, 43.25], [-2.14, 0.53, 41.53], [-3.87, 6.73, 41.56], [-3.87, 7.96, 39.85], [-2.14, 9.2, 39.85], [-2.14, 0.52, 38.14], [-3.87, 6.72, 38.14], [-3.87, 7.96, 36.43], [-2.14, 9.2, 36.43], [-2.14, 0.52, 34.72], [-3.87, 6.72, 34.72], [-3.87, 7.96, 33.0], [-2.14, 9.2, 33.0], [-2.14, 0.51, 31.33], [-3.87, 6.74, 31.29], [-3.89, 7.99, 29.6], [-2.14, 9.2, 29.49], [-2.14, 1.03, 28.32], [-3.81, 6.57, 27.9], [-2.14, 5.82, 44.54], [-3.87, 1.81, 45.03], [-3.86, 3.0, 43.3], [-2.14, 4.23, 43.25], [-2.14, 5.49, 41.53], [-3.87, 1.77, 41.56], [-3.87, 3.0, 39.85], [-2.14, 4.24, 39.85], [-2.14, 5.48, 38.14], [-3.87, 1.76, 38.14], [-3.87, 3.0, 36.43], [-2.14, 4.24, 36.43], [-2.14, 5.48, 34.72], [-3.87, 1.76, 34.72], [-3.87, 3.0, 33.0], [-2.14, 4.24, 33.0], [-2.13, 5.53, 31.38], [-3.87, 1.72, 31.33], [-3.86, 3.01, 29.69], [-2.12, 4.21, 29.74], [-2.06, 5.64, 28.39], [-3.83, 2.03, 27.92]], "relaxed_positions_A": [[-5.3, 1.21, 6.81], [-2.01, 9.59, 7.23], [-3.31, 1.17, 8.29], [-0.75, 8.57, 8.69], [-2.78, 3.35, 9.46], [-4.47, 9.91, 9.74], [-4.5, 5.18, 9.85], [-2.53, 8.37, 10.56], [-0.75, 3.81, 10.9], [-3.4, 6.15, 11.46], [-5.18, 1.51, 11.71], [-1.83, 4.93, 12.42], [-1.81, 9.86, 12.63], [-5.17, 6.48, 13.32], [-3.38, 1.19, 13.54], [-0.79, 8.73, 14.18], [-2.58, 3.44, 14.4], [-4.4, 0.06, 15.09], [-4.4, 5.02, 15.34], [-2.58, 8.4, 16.02], [-0.79, 3.77, 16.24], [-3.38, 6.15, 16.88], [-5.17, 1.52, 17.1], [-1.81, 4.9, 17.79], [-1.81, 9.86, 18.04], [-5.17, 6.48, 18.72], [-3.38, 1.19, 18.95], [-0.79, 8.73, 19.58], [-2.58, 3.44, 19.8], [-4.41, 0.09, 20.51], [-4.39, 5.03, 20.71], [-2.59, 8.46, 21.43], [-0.8, 3.74, 21.66], [-3.24, 6.09, 22.22], [-5.04, 1.63, 22.57], [-1.9, 4.67, 23.29], [-1.95, 0.06, 23.48], [-5.31, 6.47, 23.57], [-3.38, 1.4, 24.55], [-0.85, 8.74, 24.89], [-4.68, 0.07, 25.78], [-2.85, 8.38, 26.31], [-0.13, 1.21, 6.81], [-7.18, 9.59, 7.23], [-8.48, 1.17, 8.29], [-5.92, 8.57, 8.69], [-7.95, 3.35, 9.46], [-9.64, 9.91, 9.74], [-9.67, 5.18, 9.85], [-7.7, 8.37, 10.56], [-5.92, 3.81, 10.9], [-8.57, 6.15, 11.46], [-0.01, 1.51, 11.71], [-7.0, 4.93, 12.42], [-6.98, 9.86, 12.63], [-10.34, 6.48, 13.32], [-8.55, 1.19, 13.54], [-5.96, 8.73, 14.18], [-7.75, 3.44, 14.4], [-9.57, 0.06, 15.09], [-9.57, 5.02, 15.34], [-7.75, 8.4, 16.02], [-5.96, 3.77, 16.24], [-8.55, 6.15, 16.88], [-10.34, 1.52, 17.1], [-6.98, 4.9, 17.79], [-6.98, 9.86, 18.04], [-10.34, 6.48, 18.72], [-8.55, 1.19, 18.95], [-5.96, 8.73, 19.58], [-7.75, 3.44, 19.8], [-9.6, 0.08, 20.5], [-9.58, 5.02, 20.74], [-7.81, 8.38, 21.34], [-5.98, 3.79, 21.64], [-8.51, 6.12, 22.28], [-10.3, 1.53, 22.62], [-7.09, 4.7, 23.29], [-7.07, 0.12, 23.18], [-0.25, 6.56, 23.71], [-8.48, 1.27, 24.44], [-5.87, 8.76, 24.43], [-9.41, 9.77, 25.8], [-7.67, 8.02, 25.93], [-5.58, 0.86, 44.59], [-7.31, 6.76, 45.07], [-7.3, 7.96, 43.35], [-5.58, 9.19, 43.3], [-5.58, 0.52, 41.58], [-7.31, 6.72, 41.6], [-7.31, 7.96, 39.89], [-5.58, 9.19, 39.89], [-5.58, 0.52, 38.18], [-7.31, 6.71, 38.18], [-7.31, 7.96, 36.47], [-5.58, 9.19, 36.47], [-5.58, 0.52, 34.76], [-7.31, 6.71, 34.76], [-7.31, 7.96, 33.05], [-5.58, 9.19, 33.05], [-5.59, 0.49, 31.28], [-7.31, 6.75, 31.32], [-7.3, 8.03, 29.6], [-5.57, 9.22, 29.48], [-5.51, 0.84, 27.74], [-7.31, 6.57, 27.95], [-5.58, 5.82, 44.59], [-7.31, 1.8, 45.07], [-7.3, 3.0, 43.35], [-5.58, 4.23, 43.3], [-5.58, 5.48, 41.58], [-7.31, 1.76, 41.6], [-7.31, 3.0, 39.89], [-5.58, 4.23, 39.89], [-5.58, 5.48, 38.18], [-7.31, 1.75, 38.18], [-7.31, 3.0, 36.47], [-5.58, 4.23, 36.47], [-5.58, 5.48, 34.76], [-7.31, 1.75, 34.76], [-7.31, 3.0, 33.05], [-5.58, 4.23, 33.05], [-5.6, 5.5, 31.38], [-7.3, 1.73, 31.33], [-7.31, 2.88, 29.56], [-5.6, 4.2, 29.71], [-5.56, 5.62, 28.32], [-7.32, 1.85, 27.8], [-9.03, 0.86, 44.59], [-0.42, 6.76, 45.07], [-0.41, 7.96, 43.35], [-9.03, 9.19, 43.3], [-9.03, 0.52, 41.58], [-0.41, 6.72, 41.6], [-0.41, 7.96, 39.89], [-9.03, 9.19, 39.89], [-9.03, 0.52, 38.18], [-0.41, 6.71, 38.18], [-0.41, 7.96, 36.47], [-9.03, 9.19, 36.47], [-9.03, 0.52, 34.76], [-0.41, 6.71, 34.76], [-0.41, 7.96, 33.05], [-9.03, 9.19, 33.05], [-9.02, 0.49, 31.3], [-0.41, 6.75, 31.32], [-0.38, 7.98, 29.56], [-9.04, 9.23, 29.51], [-9.13, 0.77, 27.81], [-0.4, 6.64, 27.86], [-9.03, 5.82, 44.59], [-0.42, 1.8, 45.07], [-0.41, 3.0, 43.35], [-9.03, 4.23, 43.3], [-9.03, 5.48, 41.58], [-0.41, 1.76, 41.6], [-0.41, 3.0, 39.89], [-9.03, 4.23, 39.89], [-9.03, 5.48, 38.18], [-0.41, 1.75, 38.18], [-0.41, 3.0, 36.47], [-9.03, 4.23, 36.47], [-9.03, 5.48, 34.76], [-0.41, 1.75, 34.76], [-0.41, 3.0, 33.05], [-9.03, 4.23, 33.05], [-9.03, 5.49, 31.37], [-0.41, 1.73, 31.36], [-0.41, 2.98, 29.66], [-9.02, 4.17, 29.72], [-9.08, 5.64, 28.37], [-0.46, 1.98, 27.89], [-2.14, 0.86, 44.59], [-3.86, 6.76, 45.07], [-3.86, 7.96, 43.35], [-2.13, 9.19, 43.3], [-2.14, 0.52, 41.58], [-3.86, 6.72, 41.6], [-3.86, 7.96, 39.89], [-2.14, 9.19, 39.89], [-2.14, 0.52, 38.18], [-3.86, 6.71, 38.18], [-3.86, 7.96, 36.47], [-2.14, 9.19, 36.47], [-2.14, 0.52, 34.76], [-3.86, 6.71, 34.76], [-3.86, 7.96, 33.05], [-2.14, 9.19, 33.05], [-2.14, 0.51, 31.35], [-3.86, 6.74, 31.33], [-3.89, 8.0, 29.6], [-2.14, 9.21, 29.53], [-2.14, 1.01, 28.29], [-3.81, 6.57, 27.9], [-2.14, 5.82, 44.59], [-3.86, 1.8, 45.07], [-3.86, 3.0, 43.35], [-2.13, 4.23, 43.3], [-2.14, 5.48, 41.58], [-3.86, 1.76, 41.6], [-3.86, 3.0, 39.89], [-2.14, 4.23, 39.89], [-2.14, 5.48, 38.18], [-3.86, 1.75, 38.18], [-3.86, 3.0, 36.47], [-2.14, 4.23, 36.47], [-2.14, 5.48, 34.76], [-3.86, 1.75, 34.76], [-3.86, 3.0, 33.05], [-2.14, 4.23, 33.05], [-2.13, 5.52, 31.4], [-3.86, 1.73, 31.37], [-3.86, 3.01, 29.7], [-2.12, 4.22, 29.77], [-2.06, 5.63, 28.37], [-3.82, 2.02, 27.96]], "largest_force_eV_per_A": 0.018}, "notes_on_the_results": {"warnings": ["CdP₂'s bare levels, and so the dipole, are those of its partly filled plane, and may be far from a real surface's. So may the line-up, where the crystals hardly bond."]}, "run_times": ["structure search with the learned potential PET-MAD and D3 (216 atoms): 562 s on 16 vCPUs (AMD EPYC).", "r²SCAN+rVV10 potentials and edges of a bulk crystal in our DFT code, 2 runs (2 to 12 atoms): 4 to 7 s each on 16 vCPUs (AMD EPYC).", "HSE06 band edges of a bulk crystal in our DFT code, 2 runs (2 to 12 atoms): 6 to 13 s each on 16 vCPUs (AMD EPYC).", "r²SCAN+rVV10 relaxation of a slab in our DFT code, 3 runs (84 to 216 atoms): 53 to 896 s each on 16 vCPUs (AMD EPYC, Intel Xeon).", "r²SCAN+rVV10 single point of a slab in our DFT code, 3 runs (84 to 216 atoms): 33 to 238 s each on 16 vCPUs (Intel Xeon)."]}